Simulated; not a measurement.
{"subject": "Diffusion of Ru's own atoms along the Σ7 (21-30)[0001] symmetric tilt boundary of Ru (hcp)", "series": ["Solutes and the host's own atoms diffusing along the Σ7 (21-30)[0001] symmetric tilt boundary of Ru (hcp), in which the moving element changes", "Diffusion of the host's own atoms along grain boundaries of Ru (hcp), in which the boundary changes", "Diffusion of the host's own atoms along the Σ7 (21-30)[0001] symmetric tilt boundary of metals, in which the host changes"], "method": "Plane-wave PAW r²SCAN, at a cutoff of 450 eV, with no spin–orbit coupling, zero-point energy, tunnelling or entropy. The periodic cell has 108 sites and one defect, 8.3 Å from its images. Its size is fixed, as are the atoms at its second boundary, 12.2 Å away. The perfect crystal's cell has 96 sites, and meshes that are about as dense. A learned potential proposed the defect's forms and the hops between them, some of several atoms at once, within about 4.5 Å of the boundary. An optimiser of ours then relaxed on r²SCAN's forces the forms that might be lowest, and the forms and saddles of the lowest routes, aiming at 0.03 eV/Å, on 6 k-points and with a Gaussian smearing of 0.25 eV. Those runs had no spin. Each relaxed hop was traced from end to end, in steps that move no atom by more than about 1 Å, so a short one may have no points but its ends and its top. No frequencies were calculated. Each energy is a single point on 39 k-points, with a search for lower electronic states, extrapolated from a smearing of 0.15 eV. There the program solves a few k-points and interpolates to the rest, and the search's trials take a coarser mesh. The other methods are such single points on r²SCAN's deciding structures, on 39 k-points, scaled to their own volume of Ru: PBEsol (360 eV, lengths × 0.9954) and RPBE (360 eV, lengths × 1.0116). Lengths, charges and moments are r²SCAN's. A route is a chain of hops that carries the defect on without end, at least partly along the named direction, and its migration barrier is its highest point over that defect's lowest form. An activation energy adds the cost of forming that defect, with the host's atoms taken from or given to the perfect crystal.", "known_errors": "In random cases without a gap, a second search, twice as hard and on another potential, changed the easiest direction's value by 0.03 eV on average (2% of the mean value), and by over 0.1 eV in 4 of 32, and the other direction's by 0.02 eV on average (1% of the mean value), and by over 0.1 eV in 3 of 32. In tests, mostly of metals' grain boundaries, a new search in a cell of about twice the area changed the easiest direction's value by 0.15 eV on average (8% of the mean value), and by over 0.1 eV in 7 of 12, and the other direction's by 0.13 eV on average (6% of the mean value), and by over 0.1 eV in 3 of 11. One ordered boundary or interface at 0 K isn't a real one, which is more disordered and has many routes.", "lab_check": "This sort missed its lab check, of activation energies in metals. Differences between guests in one metal were off by 0.41 eV, or 148% of their measured size. Differences between metals' self-diffusion were off by 0.50 eV, or 54% of their measured size. Most guests' measurements are of the triple product, which includes segregation, and were compared with the route's top over the guest in the perfect crystal. The median of three of our higher-energy boundaries stood for a polycrystal. Each was taken in its easiest direction, though a real polycrystal needs the harder ones too.", "clean_boundary": {"method": "r²SCAN", "crystal": "hcp", "sigma": 7, "disorientation_deg": 21.79, "energy_J_m2": 1.841, "excess_volume_A": 0.29, "work_of_separation_J_m2": 5.22, "roomiest_hole_radius_A": 2.02, "roomiest_hole_radius_in_the_bulk_A": 1.89, "repeat_in_coincidence_cells": 1, "found_by": "A search of 1,330 trials on interatomic potentials, ranked by the learned PET-MAD, varied the grains' slide, the boundary's number of atoms and its repeat, at the crystal's composition. r²SCAN relaxed the lowest candidates, and this is the lowest of those that ended soundly, or the simplest that ties with it."}, "doubts": ["Some of these results are doubtful; see the notes after them."], "in_the_perfect_crystal": [{"defect": "the Ru vacancy", "searched": {"PET-MAD": {"starts": 5, "forms": 1, "paths": 2}, "r²SCAN": {"forms": 1, "paths": 1}}, "forms": [{"form": "A", "emptiest_Ru_site_before_it_was_emptied": {"neighbours_A": {"Ru": [2.64, 2.64, 2.64, 2.64, 2.64, 2.64, 2.7, 2.7, 2.7, 2.7, 2.7, 2.7]}, "next_atom_beyond_those_A": 3.78, "Voronoi_volume_A3": 13.5}, "nearest_atom_to_that_site_now_A": 2.61, "over_the_lowest_form_eV": {"r²SCAN": 0.0}}], "formation_energy_eV": {"r²SCAN": 2.89, "PBEsol": 3.11, "RPBE": 2.72}, "main_hops": [{"hop": 1, "between_forms": ["A", "A"], "atoms_that_move_A": [["Ru", 2.68]], "Ru_at_the_top": {"neighbours_A": {"Ru": [2.39, 2.44, 2.44, 2.55, 2.8, 2.81, 2.81, 2.81]}, "next_atom_beyond_those_A": 3.48, "Voronoi_volume_A3": 16.7, "Bader_charge_e": 0.09}, "top_over_its_two_ends_eV": {"r²SCAN": [2.38, 2.38]}, "top_over_the_lowest_form_eV": {"r²SCAN": 2.38}}], "lowest_route_in_any_direction": {"hops_in_a_repeat": 1, "repeat_A": 2.7, "highest_hop": 1, "migration_barrier_eV": {"r²SCAN": 2.38, "PBEsol": 2.45, "RPBE": 2.19}}}, {"defect": "the Ru interstitial", "searched": {"PET-MAD": {"starts": 44, "forms": 4, "paths": 375}, "r²SCAN": {"forms": 3, "paths": 1, "further_tops_looked_at": 5}}, "forms": [{"form": "A", "Ru_atom_farthest_off_a_site": {"neighbours_A": {"Ru": [2.11, 2.21, 2.33, 2.38, 2.56, 2.64, 2.7, 2.8]}, "next_atom_beyond_those_A": 3.2, "Voronoi_volume_A3": 12.1, "from_the_nearest_Ru_site_A": 1.08, "Bader_charge_e": -0.03}, "host_atoms_well_off_their_sites": 2, "over_the_lowest_form_eV": {"r²SCAN": 0.0}}, {"form": "C", "Ru_atom_farthest_off_a_site": {"neighbours_A": {"Ru": [2.13, 2.13, 2.13]}, "next_atom_beyond_those_A": 2.67, "Voronoi_volume_A3": 11.5, "from_the_nearest_Ru_site_A": 1.56, "Bader_charge_e": 0.01}, "host_atoms_well_off_their_sites": 1, "over_the_lowest_form_eV": {"r²SCAN": 0.62}}], "formation_energy_eV": {"r²SCAN": 8.69, "PBEsol": 9.16, "RPBE": 8.13}, "main_hops": [{"hop": 1, "between_forms": ["A", "A"], "atoms_that_move_A": [["Ru", 0.69]], "Ru_at_the_top": {"neighbours_A": {"Ru": [2.11, 2.21, 2.33, 2.38, 2.56, 2.64, 2.7, 2.8]}, "next_atom_beyond_those_A": 3.2, "Voronoi_volume_A3": 12.1, "Bader_charge_e": -0.03}, "top": "Its higher end, as no barrier was found between the two.", "top_over_its_two_ends_eV": {"r²SCAN": [0.0, 0.0]}, "top_over_the_lowest_form_eV": {"r²SCAN": 0.0}}], "lowest_route_in_any_direction": {"hops_in_a_repeat": 6, "repeat_A": 12.79, "highest_hop": 1, "migration_barrier_eV": {"r²SCAN": 0.0, "PBEsol": 0.0, "RPBE": 0.0}}}], "at_the_boundary": [{"defect": "the Ru vacancy", "searched": {"PET-MAD": {"starts": 51, "forms": 23, "paths": 101}, "r²SCAN": {"forms": 9, "paths": 4}}, "forms": [{"form": "A", "emptiest_Ru_site_before_it_was_emptied": {"height_A": 0.61, "neighbours_A": {"Ru": [2.38, 2.41, 2.55, 2.62, 2.62, 2.65, 2.65, 2.69, 2.91, 3.07, 3.07]}, "next_atom_beyond_those_A": 3.51, "Voronoi_volume_A3": 14.0}, "nearest_atom_to_that_site_now_A": 2.11, "over_the_lowest_form_eV": {"r²SCAN": 0.0}}, {"form": "B", "emptiest_Ru_site_before_it_was_emptied": {"height_A": 1.77, "neighbours_A": {"Ru": [2.38, 2.56, 2.58, 2.58, 2.59, 2.6, 2.66, 2.66, 2.75, 2.75, 2.88]}, "next_atom_beyond_those_A": 3.57, "Voronoi_volume_A3": 13.3}, "nearest_atom_to_that_site_now_A": 2.09, "over_the_lowest_form_eV": {"r²SCAN": 0.1}}, {"form": "C", "emptiest_Ru_site_before_it_was_emptied": {"height_A": 0.56, "neighbours_A": {"Ru": [2.56, 2.59, 2.61, 2.62, 2.65, 2.65, 2.65, 2.66, 2.66, 2.66, 2.66]}, "next_atom_beyond_those_A": 3.6, "Voronoi_volume_A3": 13.4}, "nearest_atom_to_that_site_now_A": 2.42, "over_the_lowest_form_eV": {"r²SCAN": 0.78}}, {"form": "D", "emptiest_Ru_site_before_it_was_emptied": {"height_A": 1.97, "neighbours_A": {"Ru": [2.56, 2.6, 2.62, 2.62, 2.63, 2.63, 2.63, 2.65, 2.65, 2.65, 2.9]}, "next_atom_beyond_those_A": 3.69, "Voronoi_volume_A3": 13.7}, "nearest_atom_to_that_site_now_A": 2.4, "over_the_lowest_form_eV": {"r²SCAN": 0.85}}, {"form": "E", "emptiest_Ru_site_before_it_was_emptied": {"height_A": 3.14, "neighbours_A": {"Ru": [2.55, 2.62, 2.62, 2.63, 2.63, 2.64, 2.64, 2.65, 2.65, 2.66, 2.79, 2.9]}, "next_atom_beyond_those_A": 3.66, "Voronoi_volume_A3": 13.3}, "nearest_atom_to_that_site_now_A": 2.35, "over_the_lowest_form_eV": {"r²SCAN": 0.88}}, {"form": "F", "emptiest_Ru_site_before_it_was_emptied": {"height_A": 1.97, "neighbours_A": {"Ru": [2.56, 2.6, 2.62, 2.62, 2.63, 2.63, 2.63, 2.65, 2.65, 2.65, 2.9]}, "next_atom_beyond_those_A": 3.69, "Voronoi_volume_A3": 13.7}, "nearest_atom_to_that_site_now_A": 1.75, "host_atoms_well_off_their_sites": 2, "over_the_lowest_form_eV": {"r²SCAN": 0.9}}, {"form": "G", "emptiest_Ru_site_before_it_was_emptied": {"height_A": 3.13, "neighbours_A": {"Ru": [2.58, 2.58, 2.61, 2.63, 2.63, 2.63, 2.64, 2.64, 2.64, 2.66, 2.79, 3.0]}, "next_atom_beyond_those_A": 3.71, "Voronoi_volume_A3": 13.3}, "nearest_atom_to_that_site_now_A": 2.51, "over_the_lowest_form_eV": {"r²SCAN": 0.94}}, {"form": "H", "emptiest_Ru_site_before_it_was_emptied": {"height_A": 4.29, "neighbours_A": {"Ru": [2.56, 2.63, 2.63, 2.63, 2.63, 2.63, 2.65, 2.65, 2.67, 2.68, 2.76, 2.84]}, "next_atom_beyond_those_A": 3.69, "Voronoi_volume_A3": 13.3}, "nearest_atom_to_that_site_now_A": 2.38, "over_the_lowest_form_eV": {"r²SCAN": 0.98}}, {"form": "I", "emptiest_Ru_site_before_it_was_emptied": {"height_A": 2.08, "neighbours_A": {"Ru": [2.64, 2.64, 2.65, 2.65, 2.67, 2.69, 2.71, 2.71, 2.71, 2.74, 2.77, 2.79]}, "next_atom_beyond_those_A": 3.6, "Voronoi_volume_A3": 13.9}, "nearest_atom_to_that_site_now_A": 2.6, "over_the_lowest_form_eV": {"r²SCAN": 1.21}}], "formation_energy_eV": {"r²SCAN": 1.24, "PBEsol": 1.31, "RPBE": 1.16}, "main_hops": [{"hop": 1, "between_forms": ["F", "A"], "atoms_that_move_A": [["Ru", 1.74], ["Ru", 0.92]], "Ru_at_the_top": {"height_A": 1.3, "neighbours_A": {"Ru": [2.36, 2.42, 2.55, 2.61, 2.63, 2.72, 2.87]}, "next_atom_beyond_those_A": 3.09, "Voronoi_volume_A3": 16.0, "Bader_charge_e": 0.03}, "top_over_its_two_ends_eV": {"r²SCAN": [0.27, 1.17]}, "top_over_the_lowest_form_eV": {"r²SCAN": 1.17}}, {"hop": 2, "between_forms": ["A", "I"], "atoms_that_move_A": [["Ru", 2.62]], "Ru_at_the_top": {"height_A": 1.08, "neighbours_A": {"Ru": [2.42, 2.45, 2.45, 2.52, 2.69, 2.69, 2.75]}, "next_atom_beyond_those_A": 3.1, "Voronoi_volume_A3": 16.3, "Bader_charge_e": 0.02}, "top_over_its_two_ends_eV": {"r²SCAN": [1.9, 0.69]}, "top_over_the_lowest_form_eV": {"r²SCAN": 1.9}}, {"hop": 3, "between_forms": ["A", "I"], "atoms_that_move_A": [["Ru", 2.58], ["Ru", 2.23]], "Ru_at_the_top": {"height_A": 1.71, "neighbours_A": {"Ru": [2.43, 2.46, 2.46, 2.59, 2.64, 2.8, 2.81, 2.88, 2.88]}, "next_atom_beyond_those_A": 3.41, "Voronoi_volume_A3": 15.6, "Bader_charge_e": 0.0}, "top_over_its_two_ends_eV": {"r²SCAN": [1.95, 0.74]}, "top_over_the_lowest_form_eV": {"r²SCAN": 1.95}}], "lowest_route_along_[0001]": {"hops_in_a_repeat": 2, "repeat_A": {"[0001]": 4.26, "[4-510]": 0.0}, "highest_hop": 1, "migration_barrier_eV": {"r²SCAN": 1.17, "PBEsol": 1.23, "RPBE": 1.09}}, "lowest_route_along_[4-510]": {"hops_in_a_repeat": 2, "repeat_A": {"[0001]": 0.0, "[4-510]": 7.16}, "highest_hop": 3, "migration_barrier_eV": {"r²SCAN": 1.95, "PBEsol": 2.1, "RPBE": 1.83}}}, {"defect": "the Ru interstitial", "searched": {"PET-MAD": {"starts": 151, "forms": 21, "paths": 349}, "r²SCAN": {"forms": 8, "paths": 13, "further_tops_looked_at": 17}}, "forms": [{"form": "A", "Ru_atom_farthest_off_a_site": {"height_A": 0.59, "neighbours_A": {"Ru": [2.24, 2.37, 2.39, 2.51, 2.53]}, "next_atom_beyond_those_A": 2.86, "Voronoi_volume_A3": 14.3, "from_the_nearest_Ru_site_A": 1.22, "Bader_charge_e": 0.03}, "host_atoms_well_off_their_sites": 2, "over_the_lowest_form_eV": {"r²SCAN": 0.0}}, {"form": "B", "Ru_atom_farthest_off_a_site": {"height_A": 0.47, "neighbours_A": {"Ru": [2.14, 2.47, 2.55, 2.55, 2.58, 2.58, 2.62, 2.62, 2.68]}, "next_atom_beyond_those_A": 3.45, "Voronoi_volume_A3": 13.2, "from_the_nearest_Ru_site_A": 1.47, "Bader_charge_e": 0.01}, "host_atoms_well_off_their_sites": 1, "over_the_lowest_form_eV": {"r²SCAN": 0.01}}, {"form": "C", "Ru_atom_farthest_off_a_site": {"height_A": 0.49, "neighbours_A": {"Ru": [2.14, 2.47, 2.55, 2.56, 2.56, 2.59, 2.64, 2.64, 2.71]}, "next_atom_beyond_those_A": 3.48, "Voronoi_volume_A3": 13.3, "from_the_nearest_Ru_site_A": 1.49, "Bader_charge_e": 0.01}, "host_atoms_well_off_their_sites": 2, "over_the_lowest_form_eV": {"r²SCAN": 0.01}}, {"form": "D", "Ru_atom_farthest_off_a_site": {"height_A": 0.25, "neighbours_A": {"Ru": [2.3, 2.54, 2.56, 2.57, 2.62, 2.68, 2.7, 2.72, 2.73, 3.04]}, "next_atom_beyond_those_A": 3.42, "Voronoi_volume_A3": 14.2, "from_the_nearest_Ru_site_A": 1.27, "Bader_charge_e": -0.02}, "host_atoms_well_off_their_sites": 4, "over_the_lowest_form_eV": {"r²SCAN": 0.58}}, {"form": "E", "Ru_atom_farthest_off_a_site": {"height_A": 0.5, "neighbours_A": {"Ru": [2.3, 2.39, 2.41, 2.52, 2.52]}, "next_atom_beyond_those_A": 2.85, "Voronoi_volume_A3": 15.1, "from_the_nearest_Ru_site_A": 1.38, "Bader_charge_e": 0.05}, "host_atoms_well_off_their_sites": 2, "over_the_lowest_form_eV": {"r²SCAN": 0.71}}, {"form": "F", "Ru_atom_farthest_off_a_site": {"height_A": 0.96, "neighbours_A": {"Ru": [2.15, 2.45, 2.53, 2.56, 2.56, 2.6, 2.6, 2.6, 2.64]}, "next_atom_beyond_those_A": 3.3, "Voronoi_volume_A3": 12.7, "from_the_nearest_Ru_site_A": 1.83, "Bader_charge_e": -0.03}, "host_atoms_well_off_their_sites": 3, "over_the_lowest_form_eV": {"r²SCAN": 0.9}}, {"form": "G", "Ru_atom_farthest_off_a_site": {"height_A": 2.23, "neighbours_A": {"Ru": [2.26, 2.42, 2.49, 2.58, 2.59, 2.62, 2.62, 2.65, 2.69, 2.99, 3.0]}, "next_atom_beyond_those_A": 3.62, "Voronoi_volume_A3": 12.8, "from_the_nearest_Ru_site_A": 1.37, "Bader_charge_e": -0.03}, "host_atoms_well_off_their_sites": 7, "over_the_lowest_form_eV": {"r²SCAN": 1.22}}], "formation_energy_eV": {"r²SCAN": 1.36, "PBEsol": 1.46, "RPBE": 1.29}, "main_hops": [{"hop": 1, "between_forms": ["C", "D"], "atoms_that_move_A": [["Ru", 1.45], ["Ru", 1.1]], "Ru_at_the_top": {"height_A": 1.85, "neighbours_A": {"Ru": [2.43, 2.44, 2.47, 2.53, 2.53, 2.74]}, "next_atom_beyond_those_A": 3.08, "Voronoi_volume_A3": 15.7, "Bader_charge_e": 0.04}, "top_over_its_two_ends_eV": {"r²SCAN": [0.73, 0.16]}, "top_over_the_lowest_form_eV": {"r²SCAN": 0.74}}, {"hop": 2, "between_forms": ["B", "A"], "atoms_that_move_A": [["Ru", 1.61], ["Ru", 1.6]], "Ru_at_the_top": {"height_A": 0.16, "neighbours_A": {"Ru": [2.19, 2.28, 2.47, 2.6, 2.61, 2.62]}, "next_atom_beyond_those_A": 2.87, "Voronoi_volume_A3": 14.2, "Bader_charge_e": -0.01}, "top_over_its_two_ends_eV": {"r²SCAN": [1.49, 1.49]}, "top_over_the_lowest_form_eV": {"r²SCAN": 1.49}}, {"hop": 3, "between_forms": ["A", "B"], "atoms_that_move_A": [["Ru", 2.83], ["Ru", 2.82], ["Ru", 2.65], ["Ru", 1.6]], "Ru_at_the_top": {"height_A": 0.11, "neighbours_A": {"Ru": [2.3, 2.38, 2.45, 2.49, 2.53, 2.59, 2.68, 2.9, 2.9]}, "next_atom_beyond_those_A": 3.08, "Voronoi_volume_A3": 13.3, "Bader_charge_e": 0.0}, "top_over_its_two_ends_eV": {"r²SCAN": [2.84, 2.83]}, "top_over_the_lowest_form_eV": {"r²SCAN": 2.84}}], "lowest_route_along_[0001]": {"hops_in_a_repeat": 2, "repeat_A": {"[0001]": 4.26, "[4-510]": 0.0}, "highest_hop": 1, "migration_barrier_eV": {"r²SCAN": 0.74, "PBEsol": 0.83, "RPBE": 0.7}}, "lowest_route_along_[4-510]": {"hops_in_a_repeat": 2, "repeat_A": {"[0001]": 4.26, "[4-510]": 7.16}, "highest_hop": 3, "migration_barrier_eV": {"r²SCAN": 2.84, "PBEsol": 3.04, "RPBE": 2.64}}}], "result": {"in the perfect crystal": {"carried_in_r²SCAN_by": "the Ru vacancy", "activation_energy_eV": {"r²SCAN": 5.27, "PBEsol": 5.57, "RPBE": 4.91}}, "along [0001]": {"carried_in_r²SCAN_by": "the Ru interstitial", "activation_energy_eV": {"r²SCAN": 2.1, "PBEsol": 2.29, "RPBE": 1.99}}, "along [4-510]": {"carried_in_r²SCAN_by": "the Ru vacancy", "activation_energy_eV": {"r²SCAN": 3.19, "PBEsol": 3.41, "RPBE": 2.99}}, "easiest_direction_less_the_perfect_crystal_eV": {"r²SCAN": -3.17, "PBEsol": -3.27, "RPBE": -2.92}, "agreement": "The methods agree on the sign. In r²SCAN, PBEsol and RPBE the activation energy is lower along the boundary. They span 0.35 eV, or 11% of the largest.", "log10_rates": {"about": "The common logarithm of (kT/h) exp(−E/kT), per second, with that activation energy as E. The prefactor is assumed, and entropies and correlation are left out, so it may be off by a few powers of ten.", "at_100_C": {"easiest direction": {"r²SCAN": -15.5, "PBEsol": -18.0, "RPBE": -14.0, "spread": 4.0}, "perfect crystal": {"r²SCAN": -58.3, "PBEsol": -62.3, "RPBE": -53.4, "spread": 8.9}}, "at_400_C": {"easiest direction": {"r²SCAN": -2.6, "PBEsol": -4.0, "RPBE": -1.8, "spread": 2.2}, "perfect crystal": {"r²SCAN": -26.3, "PBEsol": -28.6, "RPBE": -23.6, "spread": 5.0}}}}, "structures": {"of": "the Ru interstitial, at the boundary, relaxed in r²SCAN", "cell_A": [[4.2623, 7.1544, 0.0], [-4.2623, 7.1544, 0.0], [0.0, 0.0, 24.4834]], "boundary_at_z_A": 12.24, "symbols": "Ru Ru Ru Ru Ru Ru Ru Ru Ru Ru Ru Ru Ru Ru Ru Ru Ru Ru Ru Ru Ru Ru Ru Ru Ru Ru Ru Ru Ru Ru Ru Ru Ru Ru Ru Ru Ru Ru Ru Ru Ru Ru Ru Ru Ru Ru Ru Ru Ru Ru Ru Ru Ru Ru Ru Ru Ru Ru Ru Ru Ru Ru Ru Ru Ru Ru Ru Ru Ru Ru Ru Ru Ru Ru Ru Ru Ru Ru Ru Ru Ru Ru Ru Ru Ru Ru Ru Ru Ru Ru Ru Ru Ru Ru Ru Ru Ru Ru Ru Ru Ru Ru Ru Ru Ru Ru Ru Ru Ru", "lowest_form_A": [[1.07, 2.71, 0.56], [3.2, 4.31, 0.59], [1.07, 0.13, 0.99], [3.2, 1.68, 1.77], [1.07, 2.33, 22.51], [3.2, 6.45, 23.43], [1.07, 4.99, 23.68], [3.2, 1.66, 23.88], [1.07, 9.87, 0.56], [3.2, 11.46, 0.59], [1.07, 7.28, 0.99], [3.2, 8.84, 1.77], [1.07, 9.48, 22.51], [3.2, 13.6, 23.43], [1.07, 12.14, 23.68], [3.2, 8.81, 23.88], [1.07, 4.82, 2.04], [3.2, 6.3, 2.31], [1.07, 2.25, 3.1], [3.2, 3.8, 3.27], [1.07, 6.86, 3.79], [3.2, 1.21, 4.25], [1.07, 4.31, 4.73], [3.2, 5.84, 4.99], [1.07, 1.74, 5.67], [3.2, 3.28, 5.92], [1.06, 6.36, 6.47], [3.2, 0.72, 6.85], [1.06, 3.81, 7.38], [3.2, 5.34, 7.62], [1.07, 1.26, 8.28], [3.2, 2.78, 8.6], [1.03, 5.87, 9.07], [3.2, 0.23, 9.47], [1.06, 3.31, 10.04], [3.2, 4.8, 10.18], [0.9, 0.79, 10.87], [3.2, 2.27, 11.24], [1.15, 5.42, 11.6], [3.2, 4.41, 12.8], [1.1, 2.85, 12.83], [3.2, 6.97, 13.34], [1.15, 5.38, 14.05], [3.2, 2.32, 14.42], [2.08, 0.16, 12.83], [3.2, 4.86, 15.45], [1.06, 3.35, 15.63], [3.2, 0.29, 16.2], [1.04, 5.94, 16.57], [3.2, 2.83, 17.07], [1.06, 1.31, 17.38], [3.2, 5.42, 18.02], [1.07, 3.88, 18.28], [3.2, 0.79, 18.81], [1.07, 6.43, 19.21], [3.2, 3.36, 19.74], [1.07, 1.83, 19.96], [3.2, 5.9, 20.67], [1.07, 4.38, 20.95], [3.2, 1.3, 21.38], [1.07, 6.95, 21.82], [3.2, 3.9, 22.42], [1.06, 11.98, 2.04], [3.2, 13.46, 2.31], [1.07, 9.4, 3.1], [3.2, 10.95, 3.27], [1.07, 14.01, 3.79], [3.2, 8.37, 4.24], [1.06, 11.46, 4.73], [3.2, 13.0, 4.99], [1.06, 8.9, 5.67], [3.2, 10.43, 5.93], [1.07, 13.52, 6.47], [3.2, 7.88, 6.83], [1.07, 10.96, 7.38], [3.2, 12.49, 7.62], [1.07, 8.41, 8.28], [3.2, 9.94, 8.61], [1.1, 13.03, 9.07], [3.2, 7.34, 9.37], [1.07, 10.46, 10.04], [3.2, 11.99, 10.25], [1.23, 7.95, 10.88], [3.2, 9.52, 11.34], [0.98, 12.57, 11.6], [3.2, 11.73, 12.83], [1.03, 10.01, 12.83], [4.32, 14.47, 12.83], [0.98, 12.54, 14.05], [3.2, 9.57, 14.34], [1.19, 8.03, 14.8], [3.2, 12.05, 15.43], [1.07, 10.51, 15.63], [3.2, 7.43, 16.22], [1.09, 13.09, 16.57], [3.2, 10.01, 17.07], [1.07, 8.46, 17.38], [3.2, 12.57, 18.03], [1.06, 11.04, 18.28], [3.2, 7.95, 18.83], [1.06, 13.59, 19.21], [3.2, 10.51, 19.73], [1.06, 8.98, 19.96], [3.2, 13.06, 20.67], [1.07, 11.54, 20.95], [3.2, 8.46, 21.38], [1.06, 14.11, 21.82], [3.2, 11.05, 22.42], [0.94, 0.88, 14.81]], "top_of_the_easiest_route_A": [[1.07, 2.71, 0.56], [3.2, 4.31, 0.59], [1.07, 0.13, 0.99], [3.2, 1.68, 1.77], [1.07, 2.33, 22.51], [3.2, 6.45, 23.43], [1.07, 4.99, 23.68], [3.2, 1.66, 23.88], [1.07, 9.87, 0.56], [3.2, 11.46, 0.59], [1.07, 7.28, 0.99], [3.2, 8.84, 1.77], [1.07, 9.48, 22.51], [3.2, 13.6, 23.43], [1.07, 12.14, 23.68], [3.2, 8.81, 23.88], [1.07, 4.82, 2.05], [3.2, 6.31, 2.32], [1.07, 2.25, 3.1], [3.2, 3.8, 3.27], [1.06, 6.86, 3.8], [3.2, 1.23, 4.26], [1.07, 4.32, 4.74], [3.2, 5.86, 5.0], [1.07, 1.77, 5.68], [3.2, 3.29, 5.94], [1.06, 6.37, 6.48], [3.2, 0.74, 6.84], [1.06, 3.82, 7.4], [3.2, 5.35, 7.64], [1.07, 1.26, 8.3], [3.2, 2.79, 8.59], [1.07, 5.89, 9.09], [3.2, 0.25, 9.48], [1.06, 3.33, 10.08], [3.19, 4.86, 10.24], [1.11, 0.82, 10.91], [3.19, 2.32, 11.31], [1.03, 5.39, 11.64], [3.19, 4.44, 12.82], [1.02, 2.81, 12.83], [3.36, 6.91, 11.9], [0.99, 5.2, 14.06], [3.09, 2.41, 14.38], [1.07, 0.74, 14.59], [1.02, 3.28, 15.65], [3.17, 0.26, 16.19], [1.05, 5.92, 16.54], [3.21, 2.82, 17.07], [1.09, 1.3, 17.37], [3.19, 5.4, 18.02], [1.07, 3.88, 18.25], [3.2, 0.78, 18.81], [1.07, 6.42, 19.21], [3.19, 3.35, 19.72], [1.07, 1.82, 19.95], [3.2, 5.9, 20.68], [1.07, 4.38, 20.95], [3.2, 1.31, 21.37], [1.07, 6.95, 21.82], [3.2, 3.89, 22.42], [1.07, 11.98, 2.05], [3.2, 13.46, 2.32], [1.07, 9.41, 3.1], [3.2, 10.95, 3.27], [1.07, 14.02, 3.8], [3.2, 8.38, 4.25], [1.06, 11.47, 4.74], [3.2, 13.01, 5.0], [1.06, 8.92, 5.69], [3.2, 10.45, 5.94], [1.06, 13.53, 6.47], [3.2, 7.9, 6.82], [1.06, 10.97, 7.4], [3.2, 12.51, 7.64], [1.05, 8.42, 8.31], [3.2, 9.94, 8.6], [1.07, 13.05, 9.09], [3.18, 7.42, 9.41], [1.06, 10.46, 10.06], [3.2, 12.01, 10.25], [1.05, 7.94, 10.99], [3.17, 9.44, 11.3], [1.08, 12.5, 11.59], [3.14, 11.54, 12.83], [1.02, 9.96, 12.83], [3.12, 14.08, 12.21], [1.08, 12.67, 14.01], [3.19, 9.45, 14.38], [0.3, 7.64, 14.09], [3.15, 12.01, 15.44], [1.04, 10.45, 15.57], [3.31, 7.45, 16.31], [1.08, 13.03, 16.59], [3.16, 9.97, 17.07], [1.07, 8.44, 17.34], [3.2, 12.56, 18.03], [1.06, 11.02, 18.27], [3.2, 7.94, 18.85], [1.07, 13.57, 19.21], [3.2, 10.5, 19.73], [1.06, 8.96, 19.93], [3.2, 13.05, 20.67], [1.07, 11.53, 20.94], [3.2, 8.46, 21.38], [1.07, 14.11, 21.82], [3.2, 11.04, 22.42], [2.65, 7.0, 14.04], [3.21, 4.86, 15.42]]}, "notes_on_the_results": {"doubts": ["For the Ru interstitial, at the boundary: its highest hop along [4-510] moves 4 atoms at once, by 9.9 Å in all, in a cell only 8.3 Å wide, so its barrier may depend on that width."]}, "run_times": ["search for forms and paths on the learned potential PET-MAD, 2 runs (107 to 109 atoms): 749 to 1,854 s each on 16 vCPUs (AMD EPYC, Intel Xeon).", "r²SCAN relaxations of forms, paths and saddles in the DFT code, 49 runs (95 to 109 atoms): 87 to 4,719 s each on 8 vCPUs (AMD EPYC, Intel Xeon).", "search for forms and paths on the learned potential PET-MAD, 21 runs (95 to 109 atoms): 3 to 2,826 s each on 8 vCPUs (AMD EPYC, Intel Xeon).", "r²SCAN single point, with a search for lower electronic states, in the DFT code, 23 runs (107 to 109 atoms): 33 to 47 s each on one H200.", "PBEsol stresses of the perfect crystal, for its lattice, in the DFT code (2 atoms): 13 s on 16 vCPUs (AMD EPYC).", "PBEsol single point, with a search for lower electronic states, in the DFT code, 13 runs (95 to 109 atoms): 238 to 597 s each on 8 vCPUs (AMD EPYC, Intel Xeon).", "RPBE stresses of the perfect crystal, for its lattice, in the DFT code (2 atoms): 13 s on 16 vCPUs (AMD EPYC).", "RPBE single point, with a search for lower electronic states, in the DFT code, 13 runs (95 to 109 atoms): 251 to 1,002 s each on 8 vCPUs (AMD EPYC, Intel Xeon).", "r²SCAN single point, with a search for lower electronic states, in the DFT code, 6 runs (95 to 97 atoms): 548 to 732 s each on 8 vCPUs (AMD EPYC)."]}